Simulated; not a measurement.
{"title": "Ordered monolayers of R–NH₂ (R = dodecyl) on bare β-Ga₂O₃(010), rebuilt into ridges", "method": "Plane-wave PAW DFT in VASP 6.6.1, at 0 K with no vibrations. rev-vdW-DF2 relaxed the structures, and r²SCAN+rVV10, optB88-vdW and BEEF-vdW are single points on those. The three vdW-DFs use VASP's recommended PAW datasets at 500 eV, and r²SCAN+rVV10 harder ones at 600 eV. The single points have real-space projectors, a dipole correction and on a metal a finer mesh of k-points than the relaxations. Smearing is Gaussian, of 0.15 eV on a metal and otherwise 0.03, and energies are extrapolated to none. At each density, rigid molecules with extended chains were packed from random starts, the learned potential PET-MAD-S with D3 relaxed and varied the best of those, and DFT relaxed the lowest few. The free molecule is the lowest of up to four conformers, with its chain extended. A second search on the potential began from the lowest arrangements of the heads and their protons that it had found with ethyl tails.", "known_errors": "This kind of calculation missed our marks against measured monolayers, each of which was compared at its measured density, or else at the one with the lowest energy per molecule. For 33 layers the change of work function was off by 0.5 to 0.6 eV (69 to 87%, by the functional), mostly too negative, which is about as poor as guessing one value. Only 8 of those were measured from a clean face, and there rev-vdW-DF2 was off by 0.4 eV (56%). The tilts of 22 were off by 23° (109%), mostly too large. The thicknesses of 13 were off by 18%, and the densities of 18 by 19%, both mostly too small. The energies are unchecked. A second, harder search of 55 random layers found a packing over 0.1 eV lower for 3 of them, by up to 0.3 eV (16%). It moved their changes of work function, which depend strongly on the packing, by about 0.14 eV (12%) on average, and by up to 1.6 eV. Finer k-points moved 16 layers' energies by at most 0.02 eV (0.3% on average). The layer is a perfect crystal with at most three molecules in its cell, on a perfect face. So small a cell can space the heads unevenly, which overstates a layer's crowding. A real layer has disordered chains, domains and pinholes, and may rebuild the face, as thiolates do on Cu, Ag and Au by binding adatoms. The search started from the stated form of the head, with acidic protons free to move, so another form may be lower. No barrier to forming the layer, or to its falling apart, was calculated. The energies leave out the entropy that a gas loses on binding, and any solvent, so they don't by themselves say which density forms. ", "face": {"name": "bare β-Ga₂O₃(010), rebuilt into ridges", "made": "The slab was cut from the bulk crystal, with 6 planes, of which the lowest 2 are held. Its back is bare and relaxed. A wide search with a learned potential then found this form, in which a quarter of the top plane's Ga, each with two O, have moved on top of the rest, in rows, so that no Ga on that side has only three O. In rev-vdW-DF2, in our DFT code and a larger cell, it's 0.9 eV per nm² lower than the relaxed cut. It keeps the lattice constants of r²SCAN+rVV10, and was relaxed again in each layer's own cell.", "caveat": "A layer may bind the face as it was cut so much more strongly as to undo this form, which the search didn't try."}, "molecule": {"formula": "C₁₂H₂₇N", "smiles": "NCCCCCCCCCCCC", "R": "dodecyl"}, "equation": "R–NH₂ → RNH₂*", "notation": "* marks what is on the face, and a negative energy is downhill from the clean face and the gas. A tilt is from the face's normal, and the thickness runs from the clean face's highest atom to each molecule's highest, both other than H, and is averaged over the cell's molecules. The change of work function is that of the vacuum level over the face, against that under the slab. It leaves out band bending.", "layers": [{"molecules_per_nm²": 4.37, "area_per_molecule_Å²": 22.9, "molecules_in_the_cell": 3, "k_points": "2×3", "energy_of_the_equation_per_molecule_eV": {"rev-vdW-DF2": -2.1, "r²SCAN+rVV10": -2.21, "optB88-vdW": -2.56, "BEEF-vdW": -1.75}, "energy_per_area_in_rev-vdW-DF2_eV_per_nm²": -9.2, "change_of_work_function_eV": {"rev-vdW-DF2": -3.03, "r²SCAN+rVV10": -3.06, "optB88-vdW": -3.04, "BEEF-vdW": -3.03}, "tilt_of_each_tail_degrees": [37, 38, 37], "thickness_Å": 12.8, "gauche_bonds_within_the_cell's_tails": 0, "each_molecule's_bonds_to_the_face_Å": ["N–Ga 2.23", "N–Ga 2.15", "N–Ga 2.12"], "packings_relaxed_with_the_potential": 240, "DFT's_other_packings_above_it_eV_per_molecule": [0.01, 0.02]}, {"molecules_per_nm²": 2.91, "area_per_molecule_Å²": 34.4, "molecules_in_the_cell": 2, "k_points": "2×3", "energy_of_the_equation_per_molecule_eV": {"rev-vdW-DF2": -2.34, "r²SCAN+rVV10": -2.53, "optB88-vdW": -2.79, "BEEF-vdW": -1.86}, "energy_per_area_in_rev-vdW-DF2_eV_per_nm²": -6.8, "change_of_work_function_eV": {"rev-vdW-DF2": -2.17, "r²SCAN+rVV10": -2.2, "optB88-vdW": -2.18, "BEEF-vdW": -2.18}, "tilt_of_each_tail_degrees": [59, 58], "thickness_Å": 8.5, "gauche_bonds_within_the_cell's_tails": 0, "each_molecule's_bonds_to_the_face_Å": ["N–Ga 2.12", "N–Ga 2.07"], "packings_relaxed_with_the_potential": 240, "DFT's_other_packings_above_it_eV_per_molecule": [0.05, 0.06]}, {"molecules_per_nm²": 1.46, "area_per_molecule_Å²": 68.7, "molecules_in_the_cell": 1, "k_points": "2×3", "energy_of_the_equation_per_molecule_eV": {"rev-vdW-DF2": -2.67, "r²SCAN+rVV10": -2.97, "optB88-vdW": -3.12, "BEEF-vdW": -2.2}, "energy_per_area_in_rev-vdW-DF2_eV_per_nm²": -3.9, "change_of_work_function_eV": {"rev-vdW-DF2": -1.83, "r²SCAN+rVV10": -1.86, "optB88-vdW": -1.83, "BEEF-vdW": -1.83}, "tilt_of_each_tail_degrees": [76], "thickness_Å": 4.3, "gauche_bonds_within_the_cell's_tails": 0, "each_molecule's_bonds_to_the_face_Å": ["N–Ga 2.04"], "packings_relaxed_with_the_potential": 240, "DFT's_other_packings_above_it_eV_per_molecule": [0.05, 0.08]}], "between_the_densities": {"molecules_per_nm²_with_the_lowest_energy_per_molecule": {"rev-vdW-DF2": 1.46, "r²SCAN+rVV10": 1.46, "optB88-vdW": 1.46, "BEEF-vdW": 1.46}, "one_density_is_within_0.05_eV_of_the_lowest_in_every_method": true, "energy_of_each_added_molecule_eV": {"from 1.46 to 2.91 per nm²": {"rev-vdW-DF2": -2.0, "r²SCAN+rVV10": -2.1, "optB88-vdW": -2.5, "BEEF-vdW": -1.5}, "from 2.91 to 4.37 per nm²": {"rev-vdW-DF2": -1.6, "r²SCAN+rVV10": -1.6, "optB88-vdW": -2.1, "BEEF-vdW": -1.5}}, "note": "An added molecule's energy is a small difference between two layers, which magnifies their errors several times."}, "structure_of_one_layer": {"molecules_per_nm²": 4.37, "cell_Å": [[2.884, 11.854, 0.0], [-5.797, 0.0, 0.0], [0.0, 0.0, 48.0]], "atoms_Å": ["Ga -2.88 7.38 1.37 held", "Ga -0.05 4.48 1.37 held", "Ga 1.46 10.06 1.40 held", "Ga -4.38 1.80 1.40 held", "O -1.26 7.88 1.00 held", "O -1.66 3.98 1.00 held", "O 1.37 8.22 1.04 held", "O -4.30 3.64 1.04 held", "O -4.34 0.07 1.01 held", "O 1.42 11.79 1.01 held", "Ga -1.46 0.98 2.49 held", "Ga -1.47 10.88 2.49 held", "Ga -2.79 4.06 2.47 held", "Ga -0.13 7.80 2.47 held", "O 0.07 2.01 2.72 held", "O -2.99 9.85 2.72 held", "O -2.98 2.07 2.68 held", "O 0.05 9.79 2.68 held", "O 0.10 5.85 2.57 held", "O -3.03 6.01 2.57 held", "Ga -2.92 6.94 4.22", "Ga 0.02 4.93 4.22", "Ga 1.52 9.95 4.22", "Ga -4.46 1.91 4.21", "O -1.28 7.78 4.12", "O -1.61 4.08 4.10", "O 1.30 7.97 4.16", "O -4.21 3.90 4.15", "O -1.44 11.83 4.14", "O -1.49 0.03 4.16", "Ga -1.46 1.03 5.75", "Ga -1.49 10.80 5.69", "Ga -2.74 4.07 5.67", "Ga -0.14 7.79 5.71", "O 0.11 1.99 5.71", "O -3.03 2.07 5.65", "O 0.10 9.80 5.67", "O 0.06 5.88 5.80", "O -2.93 5.97 5.78", "Ga -2.84 6.98 7.38", "Ga -0.01 4.90 7.39", "Ga 1.43 9.97 7.14", "Ga -4.38 1.90 7.09", "O -1.28 7.98 7.27", "O -1.54 3.83 7.22", "O -1.53 11.82 7.24", "Ga -2.79 3.80 8.72", "Ga -3.07 -0.06 8.58", "Ga -1.46 5.85 10.09", "Ga -0.02 7.99 8.90", "O -4.25 3.83 7.29", "O 0.04 5.92 8.90", "O -2.91 5.81 8.76", "O 1.37 8.02 7.31", "O -3.07 9.87 5.74", "O -1.53 0.05 7.32", "O -3.36 1.86 8.72", "O -2.07 4.06 10.40", "O 0.44 10.00 8.77", "O -1.37 7.74 10.23", "N -0.25 5.28 11.88", "C -0.28 6.06 13.13", "C 0.78 5.67 14.15", "C 0.83 6.66 15.32", "C 2.02 6.45 16.26", "C 2.11 7.51 17.35", "C 3.30 7.33 18.28", "C 3.40 8.40 19.37", "C 4.59 8.20 20.31", "C 4.68 9.25 21.41", "C 5.86 9.01 22.36", "C 5.97 10.06 23.47", "C 7.15 9.80 24.41", "H -0.70 4.36 11.95", "H 0.71 5.13 11.54", "H -0.17 7.12 12.86", "H -1.30 5.96 13.56", "H 0.60 4.64 14.52", "H 1.77 5.64 13.65", "H 0.88 7.69 14.91", "H -0.11 6.61 15.89", "H 1.96 5.44 16.72", "H 2.95 6.45 15.67", "H 1.17 7.50 17.95", "H 2.15 8.51 16.88", "H 4.24 7.34 17.68", "H 3.26 6.33 18.75", "H 3.46 9.40 18.90", "H 2.46 8.40 19.96", "H 5.53 8.21 19.71", "H 4.53 7.19 20.76", "H 4.76 10.26 20.97", "H 3.74 9.25 21.99", "H 6.80 9.00 21.78", "H 5.77 8.01 22.81", "H 6.07 11.06 23.02", "H 5.03 10.08 24.06", "H 8.10 9.79 23.86", "H 7.22 10.56 25.20", "H 7.05 8.81 24.90", "N 1.55 7.95 10.37", "C 1.45 8.93 11.47", "C 2.51 8.70 12.55", "C 2.56 9.78 13.63", "C 3.78 9.64 14.54", "C 3.88 10.73 15.61", "C 5.10 10.55 16.53", "C 5.20 11.63 17.61", "C 6.39 11.42 18.55", "C 6.48 12.48 19.65", "C 7.66 12.28 20.60", "C 7.75 13.34 21.70", "C 8.93 13.12 22.65", "H 1.42 6.99 10.72", "H 2.54 7.95 10.03", "H 1.59 9.93 11.01", "H 0.43 8.90 11.87", "H 2.34 7.71 13.02", "H 3.49 8.62 12.04", "H 2.57 10.78 13.15", "H 1.63 9.76 14.24", "H 3.76 8.64 15.03", "H 4.69 9.65 13.92", "H 2.96 10.73 16.23", "H 3.92 11.72 15.13", "H 6.02 10.56 15.91", "H 5.06 9.55 17.00", "H 5.27 12.63 17.14", "H 4.27 11.64 18.21", "H 7.33 11.42 17.96", "H 6.33 10.42 19.01", "H 6.56 13.49 19.19", "H 5.54 12.49 20.23", "H 8.61 12.27 20.02", "H 7.59 11.27 21.06", "H 7.83 14.34 21.23", "H 6.81 13.35 22.27", "H 9.89 13.12 22.09", "H 8.99 13.91 23.41", "H 8.85 12.15 23.16", "N -4.47 -0.39 10.14", "C -4.56 0.63 11.21", "C -3.26 0.70 12.00", "C -3.27 1.80 13.06", "C -2.06 1.71 14.00", "C -2.04 2.76 15.11", "C -0.89 2.56 16.09", "C -0.84 3.59 17.21", "C 0.33 3.38 18.18", "C 0.41 4.44 19.28", "C 1.59 4.24 20.24", "C 1.65 5.29 21.34", "C 2.83 5.08 22.30", "H -5.34 -0.44 9.60", "H -4.30 -1.34 10.51", "H -4.75 1.60 10.71", "H -5.40 0.41 11.88", "H -3.07 -0.28 12.48", "H -2.42 0.89 11.30", "H -3.28 2.79 12.55", "H -4.20 1.73 13.66", "H -2.03 0.70 14.45", "H -1.13 1.80 13.40", "H -3.01 2.72 15.66", "H -1.99 3.78 14.67", "H 0.07 2.57 15.54", "H -0.96 1.54 16.53", "H -0.77 4.61 16.78", "H -1.79 3.57 17.78", "H 1.28 3.38 17.60", "H 0.26 2.38 18.63", "H 0.48 5.44 18.82", "H -0.54 4.43 19.85", "H 2.53 4.25 19.66", "H 1.53 3.23 20.69", "H 1.71 6.30 20.89", "H 0.70 5.28 21.91", "H 3.79 5.11 21.76", "H 2.86 5.86 23.08", "H 2.76 4.10 22.80"]}, "run_times": ["rev-vdW-DF2 relaxation of a molecule in VASP, with the learned potential PET-MAD-S choosing the steps, 2 runs (40 atoms): 335 to 375 s each on 32 vCPUs (AMD EPYC).", "single points of a molecule in VASP, in rev-vdW-DF2, optB88-vdW, BEEF-vdW (40 atoms): 439 s on 32 vCPUs (AMD EPYC).", "single points of a molecule in VASP, in r²SCAN+rVV10 (40 atoms): 391 s on 32 vCPUs (AMD EPYC).", "search over packings with the learned potential PET-MAD-S and D3, 36 runs (80 to 180 atoms): 244 to 1,319 s each on 32 vCPUs (AMD EPYC, Intel Xeon).", "rev-vdW-DF2 relaxation in VASP, with the learned potential PET-MAD-S choosing the steps, 13 runs (60 to 180 atoms): 541 to 1,583 s each on 32 vCPUs (AMD EPYC, Intel Xeon).", "single points in VASP, in rev-vdW-DF2, optB88-vdW, BEEF-vdW, 4 runs (60 to 180 atoms): 947 to 1,856 s each on 32 vCPUs (AMD EPYC, Intel Xeon).", "single points in VASP, in r²SCAN+rVV10, 4 runs (60 to 180 atoms): 2,200 to 7,844 s each on 32 vCPUs (AMD EPYC, Intel Xeon).", "single points in VASP, in rev-vdW-DF2, with spin, 3 runs (100 to 180 atoms): 836 to 1,167 s each on 32 vCPUs (AMD EPYC, Intel Xeon).", "search over packings with the learned potential PET-MAD-S and D3, 18 runs (70 to 100 atoms): 239 to 683 s each on 16 vCPUs (AMD EPYC, Intel Xeon)."]}